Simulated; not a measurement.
{"formula": "Ti3RhAl2N", "space_group": "Fd-3m", "property": "orbital make-up of the electronic states", "method": {"name": "r²SCAN, with Löwdin's projections of the states", "program": "our DFT code", "known_error": "In our tests on 61 crystals, our DFT code and VASP agreed within 0.05 eV on a centre and 1 point on a share nine times in ten, but another choice of orbitals often changes a share by 10 to 60% of itself, and typically moves a centre by 0.1 eV, or by 0.3 for an early metal's d and 0.7 for a metal's p."}, "notes": ["Our DFT code projects the states on free atoms' orbitals, made orthogonal by Löwdin's method, and our own script averages over energy, so counts and shares are approximate.", "A shell's centre is the mean energy of the middle 80% of its filled states, over all its element's atoms, and its marks are the means around their 10% and 90% points. Its count includes its share of the bonds, so a formally empty shell has one too.", "What a shell has below the lowest energy that is counted, as in the 2s bands of N, O and F, is left out, so its count can be short.", "Energies are from the Fermi level, and states are counted down to −12 eV. A shell may have gaps between its marks, so its centre is a mean and needn't be a level. Weight in a distant band can pull a mark far out, and the centre too.", "Densities of states are of both spins, and are converged to about 5%, except beside narrow peaks and in dips. Those at the Fermi level are averaged over about 0.1 eV, so beside a steep edge they take in its tail.", "The rest of the states lies in shells that aren't named, such as most elements' outer s, or in no orbital, as between the atoms. Most metals' empty p shells aren't projected on, so their neighbours' counts and shares take in part of that weight."], "values": {"filled_shells": {"Ti 3d": {"electrons_per_atom": 2.8, "centre_eV": -1.95, "lower_mark_eV": -5.3, "upper_mark_eV": -0.3}, "Rh 4d": {"electrons_per_atom": 8.4, "centre_eV": -3.24, "lower_mark_eV": -5.0, "upper_mark_eV": -1.6}, "Al 3p": {"electrons_per_atom": 2.4, "centre_eV": -3.13, "lower_mark_eV": -6.8, "upper_mark_eV": -0.7}, "N 2p": {"electrons_per_atom": 4.1, "centre_eV": -4.94, "lower_mark_eV": -6.2, "upper_mark_eV": -3.6}}, "states_at_the_fermi_level_per_eV_per_atom": 0.55, "mean_states_per_eV_per_atom_in_ranges_from_the_fermi_level": {"−1.5 to 0 eV": 0.68, "−0.3 to 0 eV": 0.52, "0 to 0.3 eV": 0.53, "0 to 1.5 eV": 0.61}, "shares_at_the_fermi_level_percent": {"Ti 3d": 65, "Al 3p": 17, "Rh 4d": 11, "N 2p": 1, "the rest": 6}, "states_at_the_fermi_level_per_eV_per_atom_of_its_element": {"Ti 3d": 0.83, "Rh 4d": 0.41, "Al 3p": 0.34, "N 2p": 0.034}}, "structure": {"origin_choice": 2, "cell": {"a": 11.47}, "sites": [["Ti", "48f", 0.442, 0.125, 0.125], ["Rh", "16c", 0, 0, 0], ["Al", "32e", 0.2094, 0.2094, 0.2094], ["N", "16d", 0.5, 0.5, 0.5]], "relaxed_in": "r²SCAN", "starting_structure": "a guess, made by putting other elements into another crystal's structure, and relaxing or resizing it with learned potentials"}, "ground_state": {"method": "r²SCAN", "program": "our DFT code", "energy_above_hull_meV_per_atom": 0, "magnetic_order": "none"}, "notes_on_the_results": {"notes": ["Within 1.5 eV of the Fermi level the density of states, per eV and atom and averaged over about 0.1 eV, is highest (1.14) at +1.45 eV. Within 1.5 eV of the Fermi level it is lowest (0.42) at +0.60 eV."]}, "run_times": {"this_property": ["Our DFT code, r²SCAN single point with density of states (28 atoms, 6×6×6 k-mesh, 10×10×10 k-mesh for the density of states): 30 s on 16 vCPUs (AMD EPYC)."]}}